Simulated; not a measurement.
{"material": "amorphous Ge₂₁Sb₁₇Se₆₂", "family": "chalcogenide glasses", "design": {"Ge": 21, "As": 0, "Sb": 17, "Si": 0, "Ga": 0, "chalcogens": {"Se": 100}}, "nominal_atomic_percent": {"Ge": 21, "Sb": 17, "Se": 62.0}, "method": "One small cell of this glass, which a learned potential quenched from the melt. r²SCAN-D3 in the DFT code relaxed the atoms without spin, in a cell whose volume the potential had set, and HSE06 was run on the result. A gap lies between a cell's highest filled and lowest empty levels at Γ. The gap without tail states leaves about four orbitals per hundred atoms out of each band. The formation energy is from the elements' crystals, with no correction. The quench is many orders of magnitude faster than any real melt's, and the glass has no hydrogen or pores, so a deposited film may be denser or lighter. This composition may crystallise or unmix when it is really melted. In tests r²SCAN-D3 lowered the potential's resting cells by 20 to 75 meV/atom, so the potential's structures are approximate.", "check_against_measurements": "None of these values has been checked against measurements.", "atoms_in_the_cell": {"Ge": 17, "Sb": 14, "Se": 51}, "shows_crystalline_order": false, "formation_energy_ev_per_atom": -0.197, "r2scan_gap_ev": 0.993, "r2scan_gap_without_tail_states_ev": 1.589, "hse06_gap_ev": 1.367, "hse06_gap_without_tail_states_ev": 2.063, "relaxation": {"converged": true, "steps": 15, "energy_change_ev": -2.112, "largest_force_left_ev_per_angstrom": 0.051}, "structure_from_the_learned_potential": {"cubic_cell_side_angstrom": 13.674, "positions_angstrom": {"Ge": [[13.339, 11.285, 9.013], [8.832, 2.871, 6.219], [5.527, 1.647, 5.137], [11.753, 2.183, 5.455], [8.984, 11.037, 3.093], [11.788, 8.961, 2.06], [4.637, 8.645, 3.305], [6.516, 9.98, 5.307], [8.046, 10.737, 13.272], [1.04, 0.689, 0.438], [0.257, 3.306, 12.088], [13.387, 3.657, 2.369], [12.877, 6.962, 4.166], [5.666, 11.437, 10.782], [10.015, 0.026, 1.362], [4.618, 12.357, 7.238], [6.467, 0.602, 9.397]], "Sb": [[3.104, 4.776, 10.069], [2.363, 1.098, 4.629], [9.838, 4.008, 2.201], [4.752, 6.089, 5.537], [8.92, 2.287, 11.326], [12.641, 10.979, 12.762], [13.463, 5.95, 9.339], [12.2, 1.112, 8.916], [2.621, 11.37, 0.618], [3.116, 5.917, 1.202], [6.191, 3.769, 1.25], [8.845, 5.545, 9.149], [6.387, 7.711, 11.466], [0.48, 9.906, 6.123]], "Se": [[0.506, 13.348, 9.836], [2.855, 13.527, 12.856], [9.054, 2.2, 0.372], [13.61, 1.919, 6.879], [2.951, 7.774, 4.732], [7.654, 12.126, 9.74], [4.524, 0.734, 3.192], [9.929, 0.757, 6.058], [5.291, 10.047, 7.324], [4.154, 13.023, 9.587], [0.702, 12.556, 1.96], [5.144, 10.925, 3.613], [9.685, 12.44, 12.878], [11.51, 8.705, 13.437], [7.241, 3.175, 4.472], [4.477, 4.743, 3.132], [1.368, 6.221, 11.397], [1.744, 2.813, 1.374], [5.909, 11.809, 13.118], [8.482, 9.242, 11.431], [3.712, 2.581, 6.337], [7.958, 5.652, 1.406], [10.649, 7.285, 3.34], [12.345, 1.643, 3.205], [2.224, 2.461, 10.757], [4.676, 4.858, 13.091], [8.142, 9.384, 1.583], [12.793, 1.15, 12.873], [8.664, 4.858, 11.635], [12.3, 11.577, 6.896], [7.688, 3.323, 8.233], [11.972, 4.804, 0.844], [1.45, 9.78, 8.546], [10.701, 4.305, 5.833], [12.304, 3.604, 10.108], [1.714, 5.046, 7.881], [6.549, 13.515, 6.339], [12.736, 7.714, 6.408], [11.361, 11.18, 2.876], [1.371, 9.974, 12.496], [4.561, 9.362, 10.577], [0.352, 8.458, 2.689], [6.636, 7.643, 4.424], [2.537, 12.581, 6.096], [8.764, 10.605, 5.438], [6.446, 1.703, 11.618], [6.607, 6.828, 9.012], [0.436, 4.909, 4.26], [4.473, 8.169, 1.021], [11.726, 10.298, 10.407], [7.957, 13.091, 2.579]]}}, "structure_relaxed_by_dft": {"cubic_cell_side_angstrom": 13.674, "positions_angstrom": {"Ge": [[13.469, 11.538, 8.93], [8.684, 2.906, 6.434], [5.484, 1.38, 5.218], [11.559, 2.346, 5.533], [8.969, 10.974, 3.112], [11.832, 9.012, 1.931], [4.864, 8.102, 2.857], [6.408, 9.664, 5.18], [8.062, 10.68, 13.269], [1.142, 0.773, 0.625], [0.551, 3.342, 12.145], [13.049, 3.603, 2.368], [12.749, 7.046, 4.153], [5.872, 11.347, 10.674], [10.133, 13.627, 1.274], [4.707, 12.084, 7.195], [6.382, 0.678, 9.275]], "Sb": [[3.385, 4.704, 9.952], [2.335, 0.764, 4.765], [9.577, 4.082, 2.066], [4.569, 6.047, 5.584], [8.748, 2.335, 11.634], [12.714, 11.318, 12.847], [0.062, 6.046, 9.371], [12.489, 1.282, 8.914], [2.812, 11.554, 0.629], [2.631, 6.06, 0.84], [5.815, 3.826, 1.449], [9.106, 5.455, 9.252], [6.418, 7.566, 11.427], [0.449, 9.787, 6.155]], "Se": [[0.946, 13.586, 9.403], [3.278, 0.318, 13.417], [8.599, 2.083, 0.624], [13.553, 2.19, 6.743], [3.044, 7.855, 4.758], [7.746, 12.22, 9.588], [4.441, 0.812, 3.195], [9.88, 0.858, 6.351], [5.397, 9.839, 7.321], [4.23, 12.814, 9.544], [0.812, 12.611, 2.092], [5.268, 10.539, 3.357], [9.649, 12.355, 12.848], [11.819, 8.857, 13.286], [7.062, 3.102, 4.704], [4.095, 5.069, 3.034], [1.83, 6.386, 11.264], [1.536, 2.801, 1.835], [5.928, 11.769, 13.039], [8.466, 9.155, 11.509], [3.704, 2.156, 6.556], [7.667, 5.683, 1.297], [10.619, 7.329, 3.132], [11.823, 1.729, 3.26], [2.4, 2.486, 10.671], [4.274, 4.533, 13.164], [8.261, 9.333, 1.532], [13.091, 1.129, 12.771], [8.745, 4.969, 11.771], [12.348, 11.595, 6.837], [7.721, 3.311, 8.545], [11.765, 4.585, 0.643], [1.312, 9.728, 8.621], [10.421, 4.427, 5.875], [12.517, 3.647, 10.209], [1.87, 5.247, 7.805], [6.578, 13.189, 6.192], [12.637, 7.627, 6.43], [11.347, 11.173, 2.861], [1.517, 10.652, 12.251], [4.686, 9.296, 10.521], [0.347, 8.523, 2.791], [6.786, 7.256, 5.044], [2.727, 12.12, 5.912], [8.699, 10.267, 5.344], [6.272, 1.77, 11.582], [7.125, 7.07, 8.964], [0.068, 4.898, 4.246], [3.79, 8.267, 0.583], [11.735, 11.082, 10.438], [8.137, 13.096, 2.67]]}}, "run_times": ["a learned potential's quench at 0.5 K/ps in LAMMPS, 4 melts to a run, 4 runs (400 atoms): 5,108 to 6,836 s each on 4 vCPUs (AMD EPYC).", "a learned potential's quench of 6 small cells in LAMMPS (81 atoms): 241 s on 4 vCPUs (AMD EPYC).", "r²SCAN-D3 relaxation, 6 runs (81 to 82 atoms): 134 to 763 s each on 16 vCPUs (AMD EPYC, Intel Xeon).", "r²SCAN-D3 single point, 6 runs (81 to 82 atoms): 11 to 64 s each on 16 vCPUs (AMD EPYC, Intel Xeon).", "HSE06 single point, 6 runs (81 to 82 atoms): 29 to 91 s each on 16 vCPUs (AMD EPYC, Intel Xeon)."]}